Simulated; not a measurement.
{"capacitor": "A film of polar (Pca2₁) Hf₀.₅Zr₀.₅O₂ (001), 8 cation planes thick, at the polar bulk's lattice, between Nb(110) electrodes, polarised upwards, with one O moved from the film's outermost layer into the electrode at the bottom face", "model": "It's a periodic stack at 0 K, which starts as one domain with abrupt, coherent interfaces, though the search may move their outermost anions. One slab of the electrode joins the film's top to the next image's bottom, which shorts the capacitor. The cell's area is 79.2 Å², each plane has 6 of the film's cations, and the electrodes are strained onto it. The alloy is one ordered arrangement, with the same composition in every layer, so its gap can differ from a random alloy's. Unless a change is named, the film starts stoichiometric, with each face ending in half of a plane of O, one for each outermost cation. Polarisation is counted from the cubic fluorite's, with every O kept between its two planes of cations.", "method": "Plane-wave PAW DFT in VASP 6.6.1 at 520 eV, with 2 irreducible k-points, Gaussian smearing of 0.15 eV and no spin. For each face the learned potential PET-MAD proposed structures, from a basin-hopping search of the registry and the outermost atoms' places, at one orientation of the electrode. Where it found several low ones, they were ranked by three DFT steps each, in a film of 6 cation planes whose middle was held as in the bulk. The whole stack's atoms and its third cell vector were then relaxed in r²SCAN+rVV10, with PET-MAD proposing the steps. Every other method is a single point on that structure. In that relaxed stack PET-MAD tried 18 anions to take and 24 places for the atom. After three DFT steps its best starts had 0.00 eV and 0.10 eV over the one that was relaxed in r²SCAN+rVV10, as a neutral cell. The defect repeats every 79 Å² (1.3×10¹⁴ cm⁻²), with its nearest image 5.2 Å away. A defect can trade electrons with the electrodes, and a charged one is then a sheet of charge, which can cost more than a dilute one would. No atom enters or leaves the cell. Where atoms took each other's sites, the defect is given where it ended. The emptied site is carried with the cation planes beside it. The bands' shifts are those of the electrostatic potential at the cations. A barrier is the distance from the Fermi level to the film's band edge, extrapolated to its outermost cations along the straight line of the electrostatic potential at its middle's atoms, whose slope is the field. In a polar (001) fluorite that line is fitted with a tail from each face, which falls to 31% a plane, so its field is the one that the middle would have without the faces' distortions. r²SCAN+rVV10's edges are those of a crystal that repeats the film's middle, on a Γ-centred mesh and without spin–orbit coupling. A layer's offset is null where it lacks a fifth or more of the bulk's anions. The outermost layer has the O on both sides of the outermost cations.", "known_errors": "Against measurements of which electrode takes more oxygen from Hf₀.₅Zr₀.₅O₂, three of four pairs are in the right order, which just misses our mark. TiN rightly comes before RuO₂, Mo and Pt, but W wrongly comes after Pt, by 0.3 eV (9%). Faces of nearly the same energy can have very different barriers, and the search can miss a lower one. Between HfO₂, Hf₀.₅Zr₀.₅O₂ and ZrO₂ on one electrode, beyond the usual shift between those films, 30% of the barriers differed by over 0.25 eV (14% of their mean), and the worst by 2.5 eV, which can reverse the change on switching. So such a difference may come from the face that was found, and not from the film or electrode.", "numerical_checks": "The relaxation took 7 DFT points, and left a largest force of 0.021 eV/Å. A single point with spin ended with no moment over 0.05 µB.", "the_film's_bulk": {"lattice": "stress-free", "atoms_in_its_cell": 12, "that_cell's_r²SCAN+rVV10_edges_A": [5.245, 5.035, 5.057], "angles_deg": [90.0, 90.0, 90.0], "gaps_eV": {"r²SCAN+rVV10": 4.59, "PBEsol": 4.03, "LDA": 3.97, "RPBE": 4.14, "TASK": 5.33, "HSE06": 5.75}, "the_polar_phase's_r²SCAN+rVV10_polarisation_across_the_film_uC_per_cm2": 54.7, "its_PBEsol_optical_permittivity": 5.22}, "the_electrodes": {"crystal": "bcc Nb", "face": "Nb(110)", "r²SCAN+rVV10_bulk_a_b_c_A": [3.295, 3.295, 3.295], "principal_strains_to_fit_the_film_percent": [-2.3, -4.0], "atomic_planes": 5, "atoms_in_its_first_plane": {"Nb": 11}}, "energy_to_make_it_eV": {"r²SCAN+rVV10": 0.96, "PBEsol": 0.85, "LDA": 0.65, "RPBE": 1.37, "the_methods_agree_in_sign": "yes", "PBEsol_on_a_finer_k-mesh": 0.9}, "without_the_defect": {"outcome": "It stays polar, with 98% of the bulk's polarisation across its middle.", "r²SCAN+rVV10_barriers_at_the_bottom_and_top_eV": {"for_electrons": [1.07, 1.01], "for_holes": [3.56, 3.62]}, "r²SCAN+rVV10_upward_field_MV_per_cm": -0.3}, "r²SCAN+rVV10_surroundings": {"the_emptied_site": {"height_above_the_bottom_cation_plane_A": -1.63, "its_nearest_atoms_before_A": "Zr 2.04; Nb 2.11; Nb 2.17; Nb 2.17; O 2.70; O 2.71; O 2.84; O 2.89", "and_after_A": "Zr 1.97; Nb 2.06; Nb 2.07; Nb 2.18; O 2.57; O 2.78; O 2.81; O 2.86"}, "the_moved_or_added_atom": {"height_above_the_bottom_cation_plane_A": -3.78, "its_nearest_atoms_A": "Nb 2.10; Nb 2.14; Nb 2.18; Nb 2.20; Nb 2.22; Nb 2.28", "Bader_charge_e": -1.39, "depth_past_the_electrode's_first_plane_of_metal_A": 1.02}, "electrons_that_the_electrode's_own_atoms_gain_at_the_bottom_and_top_by_Bader": [-0.55, -0.05], "cation_planes_from_the_bottom": {"height_A": [0.0, 2.49, 5.03, 7.55, 10.08, 12.6, 15.13, 17.51], "cations'_offset_above_their_layer's_anions_A": [null, 0.29, 0.29, 0.29, 0.29, 0.29, 0.3, null], "that_offset_in_the_bulk_A": [0.29, 0.29, 0.29, 0.29, 0.29, 0.29, 0.29, 0.29], "states_at_the_Fermi_level_per_eV_and_cation": [0.14, 0.0087, 0.0008, 0.0001, 0.00017, 0.002, 0.017, 0.24], "cations'_mean_Bader_charge_e": [2.28, 2.67, 2.67, 2.67, 2.67, 2.67, 2.66, 2.15], "that_offset_without_the_defect_A": [null, 0.27, 0.28, 0.29, 0.29, 0.29, 0.3, null], "the_defect's_shift_of_the_bands_against_the_Fermi_level_eV": [0.12, -0.02, -0.05, -0.04, -0.03, -0.02, -0.01, 0.0]}}, "r²SCAN+rVV10_structure": {"formula": "O96Hf24Zr24Nb55", "cell_A": [[5.245, 0.0, 0.0], [0.005, 15.105, 0.0], [0.572, -2.947, 32.637]], "only_these_atoms_are_printed": "those within 4.5 Å of the defect", "the_emptied_site_x_y_z_A": [1.4, 7.42, -1.63], "atoms_x_y_z_A": "Nb 0.16 8.64 -7.65; Nb 3.02 7.24 -7.65; Nb 2.60 9.99 -7.56; Nb 1.51 7.84 -5.35; Nb 2.00 5.13 -5.26; Nb 4.40 6.54 -5.24; Nb 3.65 12.12 -5.23; Nb 4.01 9.37 -5.09; Nb 1.27 10.71 -5.08; O 2.24 9.10 -3.78; Nb 3.16 7.30 -2.90; Nb 0.72 5.94 -2.89; Nb 2.16 12.90 -2.86; Nb 3.30 4.47 -2.82; Nb 5.09 11.48 -2.76; Nb 0.34 8.82 -2.73; Nb 2.80 10.32 -2.16; O 4.27 5.97 -1.61; O 3.92 8.60 -1.31; O 1.52 4.46 -1.30; Hf 5.06 4.94 0.01; Hf 5.07 10.04 0.01; Zr 2.47 7.62 0.02; O 3.19 10.90 0.39; O 0.73 6.62 0.72; O 3.38 5.99 0.81; O 1.35 9.03 1.13; O 3.99 8.65 1.25; O 1.37 4.01 1.26; Hf 0.12 7.65 2.47"}, "run_times": ["r²SCAN+rVV10 relaxation of the film's bulk crystal in VASP (12 atoms): 974 s on 32 vCPUs (AMD EPYC).", "r²SCAN+rVV10, PBEsol, LDA, RPBE, TASK band edges of the film's bulk crystal in VASP (12 atoms): 110 s on 32 vCPUs (AMD EPYC).", "HSE06 band edges of the film's bulk crystal in VASP (12 atoms): 2,856 s on 32 vCPUs (AMD EPYC).", "r²SCAN+rVV10 Berry phases and PBEsol optical permittivity of the film's bulk crystal in VASP (12 atoms): 1,084 s on 32 vCPUs (AMD EPYC).", "r²SCAN+rVV10 relaxation of an electrode's bulk crystal in VASP (2 atoms): 360 s on 16 vCPUs (AMD EPYC).", "search for an interface's structure with the learned potential PET-MAD, 2 runs (127 atoms): 538 to 654 s each on 32 vCPUs (Intel Xeon).", "first relaxation of a capacitor with the learned potential PET-MAD, 8 runs (163 to 199 atoms): 22 to 30 s each on 8 vCPUs (AMD EPYC).", "r²SCAN+rVV10 relaxation of a capacitor in VASP, with steps from PET-MAD, 11 runs (163 to 199 atoms): 2,477 to 6,017 s each on 32 vCPUs (AMD EPYC, Intel Xeon).", "search for a defect's site with the learned potential PET-MAD (199 atoms): 302 s on 32 vCPUs (Intel Xeon).", "r²SCAN+rVV10 single point of a capacitor in VASP, with Bader charges by critic2, 2 runs (199 atoms): 1,175 to 1,834 s each on 32 vCPUs (AMD EPYC, Intel Xeon).", "PBEsol, LDA, RPBE single points of a capacitor in VASP, 2 runs (199 atoms): 1,828 to 2,714 s each on 32 vCPUs (AMD EPYC).", "PBEsol single point of a capacitor in VASP, 2 runs (199 atoms): 1,754 to 1,970 s each on 32 vCPUs (AMD EPYC, Intel Xeon).", "r²SCAN+rVV10 single point of a capacitor with spin in VASP, 2 runs (199 atoms): 3,321 to 4,030 s each on 32 vCPUs (AMD EPYC).", "TASK single point of a capacitor in VASP (199 atoms): 1,327 s on 32 vCPUs (AMD EPYC).", "r²SCAN+rVV10 band edges and Berry phase of a crystal that repeats the film's middle in VASP (12 atoms): 67 s on 32 vCPUs (AMD EPYC)."]}